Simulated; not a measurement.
{"material": "P6₃/m Ba₄Ta₂O₉(10-12) on I4₁/amd ZrSiO₄(100)", "family": "junctions of semiconductors and insulators", "design": {"substrate": "ZrSiO4", "film": "Ba4Ta2O9", "fit": 1}, "method": "One abrupt interface between two stoichiometric slabs in vacuum, at 0 K, with the film strained to the substrate. Indices are on the axes of each space group's standard setting. Each crystal was relaxed beforehand in r²SCAN+rVV10 in VASP. The learned potential PET-MAD ranked its faces and endings, and with D3 chose the arrangement, and but for magnetic metals and some other magnets set the film's thinning and inner displacements and each slab's far face, which DFT holds as they are. r²SCAN+rVV10 in our DFT code (PAW, 480 eV, dipole correction) relaxed up to 6 Å on each side of the interface, and the same atoms of each slab alone, for up to three pairs of endings. The values are those of the pair with the highest work of separation less the cost of its two cuts, which is the potential's less what the bare slabs gain in DFT. Band edges are those of the unstrained bulk crystals in HSE06, plus any spin–orbit shift from r²SCAN in VASP, lined up by the atoms' potentials in each slab's middle, and followed to the interface along any field there.", "check_against_measurements": {"summary": "The valence offsets were compared with published measurements on 103 pairs, whatever face was measured, and the conduction offsets on 40, many of them derived from measured gaps. They were 0.91 and 0.93 eV off (root mean square). Half of the valence offsets were within 0.38 eV, but 19 missed by over 1 eV, and the worst by 3.9 eV. Sorted afterwards, those with a face that is said to be made neutral by a partly filled plane, or with a warning of a field, did no better than predicting no change, and those with a gap of over 6 eV were about 1.2 eV off. The work and the dipole are unchecked. About a fifth of the library was added after this comparison: most of its magnets, ordered alloys and semimetals, every crystal of over 24 atoms, and those with Pr, Nd or a noble gas.", "properties": {"valence offset": {"bar": "missed, with a mean error in a change of 0.92 eV, against a bar of 0.35 and 1.76 for predicting no change", "least_change_taken_as_resolved": "0.95 eV"}, "conduction offset": {"bar": "missed, with a mean error in a change of 0.70 eV, against a bar of 0.35 and 1.42 for predicting no change", "least_change_taken_as_resolved": "0.95 eV"}}}, "warnings": ["Only those faces of Ba₄Ta₂O₉ that have small cells were tried, so it may have one of lower energy.", "Nothing tests how far the two crystals would react in time, or whether this interface could be grown. Other faces, endings or oxygen contents can give very different values."], "caution": "Some of these results are doubtful; see the notes after them.", "substrate": {"formula": "ZrSiO4", "space_group": "I4_1/amd", "lattice_lengths_A": [6.605, 6.605, 5.99], "face": "(100)", "cells_in_the_ending": 1, "outer_planes_before_relaxing": "O₂, Zr₂Si₂O₄ at 1.2 Å, O₂ at 2.4 Å", "on_the_relaxed_bare_face": "each element's outermost atom lies at a depth of 0.0 Å for O, 1.1 Å for Si and 1.2 Å for Zr", "hse06_gap_eV": 6.49, "r2scan_rvv10_gap_without_spin_orbit_coupling_eV": 5.27, "spin_orbit_coupling_included": true, "bare_ionisation_energy_eV": 9.01, "bare_electron_affinity_eV": 2.52}, "film": {"formula": "Ba4Ta2O9", "space_group": "P6_3/m", "lattice_lengths_A": [6.069, 6.069, 16.417], "face": "(10-12)", "cells_in_the_ending": 1, "outer_planes_before_relaxing": "O, BaO at 0.7 Å, BaO₂ at 1.1 Å, Ta at 1.4 Å (the cut goes through a plane of Ba₃O₃, and leaves it partly filled, with BaO)", "on_the_relaxed_bare_face": "each element's outermost atom lies at a depth of 0.0 Å for O, 0.5 Å for Ba and 1.1 Å for Ta", "note": "The lattice lengths are the unstrained crystal's, and the bare levels the strained film's.", "hse06_gap_eV": 5.6, "r2scan_rvv10_gap_without_spin_orbit_coupling_eV": 4.56, "spin_orbit_coupling_included": true, "bare_ionisation_energy_eV": 5.76, "bare_electron_affinity_eV": 0.16}, "fit": "1 cell of Ba₄Ta₂O₉(10-12) on 3 of ZrSiO₄(100), with [1-210] along [001], in 118.7 Å² and 366 atoms; the film is strained by +1.7% and −1.3% in the plane and +0.1% along its normal", "values": {"valence_offset_eV": 2.07, "conduction_offset_eV": 1.18, "work_of_separation_J_per_m2": 0.77, "shortest_distance_across_A": 1.94, "interface_dipole_eV": -1.17, "alignment": "staggered (type II), with the lower conduction edge in ZrSiO₄ and the higher valence edge in Ba₄Ta₂O₉"}, "standard_errors": {}, "definitions": {"valence_offset_eV": "The film's valence edge less the substrate's.", "conduction_offset_eV": "The film's conduction edge less the substrate's.", "work_of_separation_J_per_m2": "The energy to part the interface into two relaxed slabs, with the film still strained.", "shortest_distance_across_A": "The shortest distance between an atom of the substrate and one of the film.", "interface_dipole_eV": "How far joining raises the film's levels against the substrate's, from where a common vacuum level puts them."}, "search": ["the learned potential PET-MAD, with D3's dispersion, relaxed 32 placings, and has a work of separation of 0.89 J/m² for this one", "ZrSiO₄ ends, before relaxing and in one cell of its face, in O₂, Zr₂Si₂O₄ at 1.2 Å, O₂ at 2.4 Å", "Ba₄Ta₂O₉ ends, before relaxing and in one cell of its face, in O, BaO at 0.7 Å, BaO₂ at 1.1 Å, Ta at 1.4 Å (the cut goes through a plane of Ba₃O₃, and leaves it partly filled, with BaO)"], "other_endings": [], "bonding": "shortest distance across 1.94 Å (O–Zr, the film's atom first); contacts within 1.17 times their covalent radii and 0.7 Å of both atoms' shortest: O–Zr 0.8 per nm² at 1.94 Å, Ba–O 3.4 per nm² at 2.56–2.81 Å", "structure": {"cell_A": [[5.99, 0.0, 0.0], [0.0, 19.816, 0.0], [0.0, 0.0, 56.0]], "symbols": "O O Zr Zr Si Si O O O O O O O O Zr Zr Si Si O O O O O O O O Zr Zr Si Si O O O O O O O O Zr Zr Si Si O O O O O O O O Zr Zr Si Si O O O O O O O O Zr Zr Si Si O O O O O O O O Zr Zr Si Si O O O O O O O O Zr Zr Si Si O O O O O O O O Zr Zr Si Si O O O O O O O O Zr Zr Si Si O O O O O O O O Zr Zr Si Si O O O O O O O O Zr Zr Si Si O O O O O O O O Zr Zr Si Si O O O O O O O O Zr Zr Si Si O O O O O O O O Zr Zr Si Si O O O O O O O O Zr Zr Si Si O O O O O O O O Zr Zr Si Si O O O O O O O O Zr Zr Si Si O O O O O O O O Ba O O Ba Ta O O O Ba O O Ta Ba Ba Ta O O Ba O O O O Ta Ba O O O Ba Ba O O O Ba Ta O O O O Ba O O Ta Ba Ba Ta O O Ba O O O O Ta Ba O O O Ba Ba O O O Ba Ta O O O O Ba O O Ta Ba Ba Ta O O Ba O O O O Ta Ba O O O Ba Ba O O O Ba Ta O O O O Ba O O Ta Ba Ba Ta O O Ba O O O O Ta Ba O O O Ba Ba O O O Ba Ta O O O O Ba O O Ta Ba Ba Ta O O Ba O O O Ta Ba O O Ba O O", "substrate_atoms": 216, "positions_from_the_learned_potential_A": [[4.75, 3.3, 6.58], [5.73, 19.81, 6.58], [1.43, 19.81, 7.8], [3.07, 3.3, 7.8], [5.96, 3.3, 7.64], [4.52, 19.81, 7.64], [1.11, 2.11, 7.63], [3.39, 1.19, 7.63], [1.11, 4.49, 7.63], [3.39, 5.41, 7.63], [5.5, 19.81, 8.99], [4.98, 3.3, 8.99], [1.9, 19.82, 9.84], [2.59, 3.3, 9.84], [4.51, 3.3, 11.05], [5.97, 19.82, 11.05], [2.99, 19.82, 11.06], [1.51, 3.3, 11.06], [4.06, 5.38, 11.06], [0.44, 4.52, 11.06], [4.06, 1.22, 11.06], [0.44, 2.08, 11.06], [2.57, 3.3, 12.28], [1.92, 0.0, 12.28], [4.92, 3.3, 13.14], [5.57, 0.0, 13.14], [1.5, 0.0, 14.36], [2.99, 3.3, 14.36], [0.0, 3.3, 14.36], [4.49, 0.0, 14.36], [1.07, 2.08, 14.36], [3.42, 1.22, 14.36], [1.07, 4.52, 14.36], [3.42, 5.39, 14.36], [5.57, 0.0, 15.58], [4.92, 3.3, 15.58], [1.92, 0.0, 16.44], [2.57, 3.3, 16.44], [4.49, 3.3, 17.66], [0.0, 0.0, 17.66], [2.99, 0.0, 17.66], [1.5, 3.3, 17.66], [4.07, 5.39, 17.66], [0.42, 4.52, 17.66], [4.07, 1.22, 17.66], [0.42, 2.08, 17.66], [2.57, 3.3, 18.88], [1.92, 0.0, 18.88], [4.92, 3.3, 19.75], [5.57, 0.0, 19.75], [1.51, 19.8, 20.95], [2.97, 3.29, 20.96], [5.98, 3.3, 20.96], [4.5, 0.01, 20.96], [1.07, 2.09, 20.97], [3.43, 1.24, 20.96], [1.05, 4.53, 20.98], [3.43, 5.38, 20.97], [5.58, 0.06, 22.18], [4.9, 3.31, 22.2], [1.95, 0.07, 23.05], [2.52, 3.31, 23.09], [4.44, 3.27, 24.21], [0.04, 19.79, 24.2], [2.93, 0.02, 24.38], [1.54, 3.31, 24.43], [4.13, 5.4, 24.35], [0.41, 4.51, 24.45], [4.08, 1.22, 24.44], [0.38, 2.13, 24.44], [2.72, 3.35, 25.53], [1.86, 6.55, 25.45], [4.75, 9.91, 6.58], [5.73, 6.6, 6.58], [1.43, 6.6, 7.8], [3.07, 9.91, 7.8], [5.96, 9.91, 7.64], [4.52, 6.6, 7.64], [1.11, 8.72, 7.63], [3.39, 7.79, 7.63], [1.11, 11.1, 7.63], [3.39, 12.02, 7.63], [5.5, 6.6, 8.99], [4.98, 9.91, 8.99], [1.9, 6.6, 9.84], [2.59, 9.91, 9.84], [4.51, 9.91, 11.05], [5.97, 6.61, 11.05], [2.99, 6.6, 11.06], [1.51, 9.91, 11.06], [4.06, 11.99, 11.06], [0.44, 11.13, 11.06], [4.06, 7.83, 11.06], [0.44, 8.69, 11.06], [2.57, 9.91, 12.28], [1.92, 6.61, 12.28], [4.92, 9.91, 13.14], [5.57, 6.61, 13.14], [1.5, 6.61, 14.36], [2.99, 9.91, 14.36], [0.0, 9.91, 14.36], [4.49, 6.61, 14.36], [1.07, 8.69, 14.36], [3.42, 7.82, 14.36], [1.07, 11.13, 14.36], [3.42, 11.99, 14.36], [5.57, 6.61, 15.58], [4.92, 9.91, 15.58], [1.92, 6.61, 16.44], [2.57, 9.91, 16.44], [4.49, 9.91, 17.66], [0.0, 6.61, 17.66], [2.99, 6.61, 17.66], [1.5, 9.91, 17.66], [4.07, 11.99, 17.66], [0.42, 11.13, 17.66], [4.07, 7.82, 17.66], [0.42, 8.69, 17.66], [2.57, 9.91, 18.88], [1.92, 6.61, 18.88], [4.92, 9.91, 19.75], [5.57, 6.61, 19.75], [1.51, 6.6, 20.93], [2.97, 9.91, 20.95], [5.99, 9.91, 20.95], [4.5, 6.6, 20.96], [1.06, 8.68, 20.98], [3.43, 7.83, 20.98], [1.07, 11.12, 20.97], [3.43, 11.97, 20.96], [5.57, 6.6, 22.2], [4.91, 9.9, 22.19], [1.96, 6.58, 23.03], [2.55, 9.91, 23.08], [4.47, 9.88, 24.19], [0.05, 6.59, 24.22], [2.99, 6.57, 24.3], [1.54, 9.9, 24.38], [4.08, 11.94, 24.39], [0.39, 11.07, 24.43], [4.09, 7.79, 24.38], [0.43, 8.68, 24.34], [2.68, 9.84, 25.53], [1.79, 13.13, 25.46], [4.75, 16.51, 6.58], [5.73, 13.21, 6.58], [1.43, 13.21, 7.8], [3.07, 16.51, 7.8], [5.96, 16.51, 7.64], [4.52, 13.21, 7.64], [1.11, 15.32, 7.63], [3.39, 14.4, 7.63], [1.11, 17.7, 7.63], [3.39, 18.62, 7.63], [5.5, 13.21, 8.99], [4.98, 16.51, 8.99], [1.9, 13.21, 9.84], [2.59, 16.51, 9.84], [4.51, 16.51, 11.05], [5.97, 13.21, 11.05], [2.99, 13.21, 11.06], [1.51, 16.51, 11.06], [4.06, 18.6, 11.06], [0.44, 17.73, 11.06], [4.06, 14.43, 11.06], [0.44, 15.29, 11.06], [2.57, 16.51, 12.28], [1.92, 13.21, 12.28], [4.92, 16.51, 13.14], [5.57, 13.21, 13.14], [1.5, 13.21, 14.36], [2.99, 16.51, 14.36], [0.0, 16.51, 14.36], [4.49, 13.21, 14.36], [1.07, 15.3, 14.36], [3.42, 14.43, 14.36], [1.07, 17.73, 14.36], [3.42, 18.6, 14.36], [5.57, 13.21, 15.58], [4.92, 16.51, 15.58], [1.92, 13.21, 16.44], [2.57, 16.51, 16.44], [4.49, 16.51, 17.66], [0.0, 13.21, 17.66], [2.99, 13.21, 17.66], [1.5, 16.51, 17.66], [4.07, 18.6, 17.66], [0.42, 17.73, 17.66], [4.07, 14.43, 17.66], [0.42, 15.3, 17.66], [2.57, 16.51, 18.88], [1.92, 13.21, 18.88], [4.92, 16.51, 19.75], [5.57, 13.21, 19.75], [1.51, 13.24, 20.94], [3.01, 16.52, 20.94], [5.98, 16.52, 20.97], [4.49, 13.2, 20.96], [1.05, 15.28, 20.95], [3.42, 14.41, 20.96], [1.05, 17.74, 20.94], [3.42, 18.62, 20.97], [5.56, 13.16, 22.19], [4.9, 16.51, 22.18], [1.96, 13.16, 23.03], [2.5, 16.52, 22.92], [4.4, 16.54, 24.33], [0.02, 13.23, 24.2], [2.95, 13.15, 24.33], [1.44, 16.5, 24.15], [4.06, 18.66, 24.33], [0.4, 17.74, 24.17], [4.08, 14.33, 24.44], [0.37, 15.27, 24.2], [2.55, 16.39, 25.28], [1.74, 0.02, 25.48], [1.04, 17.02, 49.42], [3.96, 16.97, 49.2], [2.53, 19.1, 49.0], [5.44, 19.37, 48.71], [5.08, 6.55, 48.81], [2.57, 7.04, 48.55], [5.57, 17.36, 48.35], [5.64, 15.75, 47.23], [1.26, 1.11, 47.14], [1.02, 18.18, 46.92], [2.55, 16.06, 47.24], [1.2, 5.49, 47.05], [0.79, 8.25, 46.96], [5.54, 6.44, 47.02], [2.58, 3.2, 46.96], [5.52, 13.33, 46.84], [5.66, 0.12, 46.79], [4.27, 18.27, 46.69], [4.32, 1.43, 46.53], [2.6, 10.24, 46.25], [4.04, 8.02, 46.69], [4.3, 5.14, 46.43], [5.19, 10.65, 46.29], [3.54, 13.99, 45.6], [5.53, 8.97, 45.45], [2.61, 19.45, 45.12], [5.98, 19.65, 44.91], [5.76, 6.92, 44.9], [0.84, 13.8, 44.84], [2.54, 6.63, 44.69], [5.55, 16.84, 44.72], [1.06, 9.44, 44.43], [2.29, 16.33, 44.5], [2.16, 3.61, 44.41], [5.48, 3.95, 44.35], [2.5, 14.34, 44.04], [4.16, 9.07, 44.14], [2.89, 12.73, 43.08], [3.75, 18.2, 42.99], [3.96, 15.32, 42.79], [5.52, 12.99, 42.77], [4.14, 2.49, 42.58], [3.69, 5.26, 42.61], [2.52, 3.46, 42.54], [5.52, 0.26, 42.49], [2.52, 10.16, 42.49], [2.52, 16.87, 42.44], [1.35, 15.07, 42.38], [0.89, 17.83, 42.4], [5.51, 7.34, 42.2], [1.07, 5.02, 42.19], [1.29, 2.14, 41.99], [2.14, 7.6, 41.9], [0.72, 11.35, 41.04], [2.53, 6.0, 40.96], [5.52, 16.28, 40.72], [2.91, 16.73, 40.59], [2.79, 3.92, 40.47], [3.87, 11.01, 40.43], [5.52, 3.77, 40.28], [2.51, 13.67, 40.27], [4.15, 6.44, 40.11], [5.24, 13.54, 40.09], [5.12, 0.71, 39.95], [2.51, 1.17, 39.83], [5.51, 11.45, 39.58], [1.32, 6.09, 39.51], [5.88, 9.85, 38.65], [0.76, 15.31, 38.56], [0.97, 12.43, 38.36], [2.52, 10.11, 38.34], [1.15, 19.43, 38.15], [0.7, 2.38, 38.18], [5.51, 0.58, 38.11], [2.52, 17.19, 38.06], [5.52, 7.28, 38.06], [5.51, 13.99, 38.01], [4.34, 12.19, 37.95], [3.88, 14.95, 37.96], [2.51, 4.46, 37.77], [4.07, 2.14, 37.76], [4.28, 19.07, 37.56], [5.14, 4.72, 37.47], [3.71, 8.46, 36.61], [5.52, 3.12, 36.53], [2.53, 13.4, 36.29], [5.91, 13.85, 36.16], [5.79, 1.04, 36.04], [0.88, 8.13, 36.0], [2.53, 0.89, 35.85], [5.5, 10.79, 35.84], [1.16, 3.56, 35.68], [2.25, 10.65, 35.66], [2.12, 17.64, 35.52], [5.5, 18.1, 35.4], [2.51, 8.57, 35.15], [4.31, 3.21, 35.08], [2.89, 6.97, 34.22], [3.75, 12.43, 34.13], [3.96, 9.55, 33.93], [5.52, 7.22, 33.91], [4.14, 16.55, 33.72], [3.69, 19.32, 33.75], [2.52, 17.51, 33.68], [5.52, 14.31, 33.63], [2.52, 4.4, 33.63], [2.52, 11.11, 33.58], [1.35, 9.31, 33.52], [0.89, 12.07, 33.53], [5.51, 1.58, 33.34], [1.07, 19.07, 33.33], [1.29, 16.19, 33.13], [2.14, 1.83, 33.04], [0.25, 5.15, 32.4], [2.54, 0.24, 32.1], [5.54, 10.6, 31.66], [2.87, 10.99, 31.72], [2.78, 18.02, 31.66], [3.58, 4.94, 31.3], [5.52, 17.58, 31.44], [2.51, 7.9, 31.38], [4.16, 0.71, 31.22], [5.19, 7.48, 31.34], [4.97, 14.86, 31.32], [2.44, 14.84, 31.16], [5.34, 5.43, 30.77], [1.39, 0.43, 30.6], [5.84, 3.85, 29.81], [0.87, 9.22, 29.68], [0.84, 6.43, 29.6], [2.37, 4.52, 29.11], [0.66, 12.96, 30.03], [0.75, 16.02, 29.65], [5.4, 14.29, 29.54], [2.4, 11.3, 29.11], [5.56, 1.27, 29.26], [5.44, 8.0, 29.16], [4.15, 6.41, 29.14], [3.99, 9.23, 29.38], [2.69, 18.37, 29.01], [4.1, 16.14, 29.13], [3.8, 13.34, 29.26], [5.32, 18.56, 28.71], [5.7, 16.81, 27.95], [2.42, 7.99, 27.51], [5.71, 8.01, 27.33], [5.84, 14.7, 27.67], [2.59, 14.93, 27.33], [1.4, 17.23, 27.36], [4.81, 16.77, 26.27]], "relaxed_positions_A": [[4.75, 3.3, 6.58], [5.73, 19.81, 6.58], [1.43, 19.81, 7.8], [3.07, 3.3, 7.8], [5.96, 3.3, 7.64], [4.52, 19.81, 7.64], [1.11, 2.11, 7.63], [3.39, 1.19, 7.63], [1.11, 4.49, 7.63], [3.39, 5.41, 7.63], [5.5, 19.81, 8.99], [4.98, 3.3, 8.99], [1.9, 19.82, 9.84], [2.59, 3.3, 9.84], [4.51, 3.3, 11.05], [5.97, 19.82, 11.05], [2.99, 19.82, 11.06], [1.51, 3.3, 11.06], [4.06, 5.38, 11.06], [0.44, 4.52, 11.06], [4.06, 1.22, 11.06], [0.44, 2.08, 11.06], [2.57, 3.3, 12.28], [1.92, 0.0, 12.28], [4.92, 3.3, 13.14], [5.57, 0.0, 13.14], [1.5, 0.0, 14.36], [2.99, 3.3, 14.36], [0.0, 3.3, 14.36], [4.49, 0.0, 14.36], [1.07, 2.08, 14.36], [3.42, 1.22, 14.36], [1.07, 4.52, 14.36], [3.42, 5.39, 14.36], [5.57, 0.0, 15.58], [4.92, 3.3, 15.58], [1.92, 0.0, 16.44], [2.57, 3.3, 16.44], [4.49, 3.3, 17.66], [0.0, 0.0, 17.66], [2.99, 0.0, 17.66], [1.5, 3.3, 17.66], [4.07, 5.39, 17.66], [0.42, 4.52, 17.66], [4.07, 1.22, 17.66], [0.42, 2.08, 17.66], [2.57, 3.3, 18.88], [1.92, 0.0, 18.88], [4.92, 3.3, 19.75], [5.57, 0.0, 19.75], [1.51, 19.8, 20.97], [2.96, 3.29, 20.97], [5.98, 3.3, 20.96], [4.5, 0.02, 20.96], [1.07, 2.09, 20.96], [3.43, 1.24, 20.96], [1.06, 4.53, 20.98], [3.43, 5.38, 20.97], [5.58, 0.06, 22.18], [4.9, 3.3, 22.19], [1.97, 0.08, 23.04], [2.51, 3.3, 23.08], [4.45, 3.28, 24.22], [0.04, 19.77, 24.21], [2.94, 0.02, 24.38], [1.54, 3.3, 24.42], [4.13, 5.4, 24.37], [0.41, 4.51, 24.45], [4.09, 1.22, 24.46], [0.38, 2.13, 24.45], [2.74, 3.33, 25.51], [1.85, 6.55, 25.45], [4.75, 9.91, 6.58], [5.73, 6.6, 6.58], [1.43, 6.6, 7.8], [3.07, 9.91, 7.8], [5.96, 9.91, 7.64], [4.52, 6.6, 7.64], [1.11, 8.72, 7.63], [3.39, 7.79, 7.63], [1.11, 11.1, 7.63], [3.39, 12.02, 7.63], [5.5, 6.6, 8.99], [4.98, 9.91, 8.99], [1.9, 6.6, 9.84], [2.59, 9.91, 9.84], [4.51, 9.91, 11.05], [5.97, 6.61, 11.05], [2.99, 6.6, 11.06], [1.51, 9.91, 11.06], [4.06, 11.99, 11.06], [0.44, 11.13, 11.06], [4.06, 7.83, 11.06], [0.44, 8.69, 11.06], [2.57, 9.91, 12.28], [1.92, 6.61, 12.28], [4.92, 9.91, 13.14], [5.57, 6.61, 13.14], [1.5, 6.61, 14.36], [2.99, 9.91, 14.36], [0.0, 9.91, 14.36], [4.49, 6.61, 14.36], [1.07, 8.69, 14.36], [3.42, 7.82, 14.36], [1.07, 11.13, 14.36], [3.42, 11.99, 14.36], [5.57, 6.61, 15.58], [4.92, 9.91, 15.58], [1.92, 6.61, 16.44], [2.57, 9.91, 16.44], [4.49, 9.91, 17.66], [0.0, 6.61, 17.66], [2.99, 6.61, 17.66], [1.5, 9.91, 17.66], [4.07, 11.99, 17.66], [0.42, 11.13, 17.66], [4.07, 7.82, 17.66], [0.42, 8.69, 17.66], [2.57, 9.91, 18.88], [1.92, 6.61, 18.88], [4.92, 9.91, 19.75], [5.57, 6.61, 19.75], [1.51, 6.6, 20.96], [2.97, 9.92, 20.97], [5.99, 9.91, 20.96], [4.5, 6.6, 20.97], [1.06, 8.68, 20.98], [3.43, 7.82, 20.98], [1.07, 11.12, 20.97], [3.44, 11.97, 20.96], [5.58, 6.6, 22.2], [4.9, 9.9, 22.19], [1.96, 6.57, 23.03], [2.54, 9.92, 23.07], [4.48, 9.88, 24.22], [0.05, 6.61, 24.26], [2.99, 6.57, 24.31], [1.54, 9.89, 24.38], [4.08, 11.94, 24.4], [0.39, 11.06, 24.44], [4.09, 7.78, 24.36], [0.43, 8.68, 24.32], [2.69, 9.83, 25.51], [1.78, 13.14, 25.46], [4.75, 16.51, 6.58], [5.73, 13.21, 6.58], [1.43, 13.21, 7.8], [3.07, 16.51, 7.8], [5.96, 16.51, 7.64], [4.52, 13.21, 7.64], [1.11, 15.32, 7.63], [3.39, 14.4, 7.63], [1.11, 17.7, 7.63], [3.39, 18.62, 7.63], [5.5, 13.21, 8.99], [4.98, 16.51, 8.99], [1.9, 13.21, 9.84], [2.59, 16.51, 9.84], [4.51, 16.51, 11.05], [5.97, 13.21, 11.05], [2.99, 13.21, 11.06], [1.51, 16.51, 11.06], [4.06, 18.6, 11.06], [0.44, 17.73, 11.06], [4.06, 14.43, 11.06], [0.44, 15.29, 11.06], [2.57, 16.51, 12.28], [1.92, 13.21, 12.28], [4.92, 16.51, 13.14], [5.57, 13.21, 13.14], [1.5, 13.21, 14.36], [2.99, 16.51, 14.36], [0.0, 16.51, 14.36], [4.49, 13.21, 14.36], [1.07, 15.3, 14.36], [3.42, 14.43, 14.36], [1.07, 17.73, 14.36], [3.42, 18.6, 14.36], [5.57, 13.21, 15.58], [4.92, 16.51, 15.58], [1.92, 13.21, 16.44], [2.57, 16.51, 16.44], [4.49, 16.51, 17.66], [0.0, 13.21, 17.66], [2.99, 13.21, 17.66], [1.5, 16.51, 17.66], [4.07, 18.6, 17.66], [0.42, 17.73, 17.66], [4.07, 14.43, 17.66], [0.42, 15.3, 17.66], [2.57, 16.51, 18.88], [1.92, 13.21, 18.88], [4.92, 16.51, 19.75], [5.57, 13.21, 19.75], [1.51, 13.24, 20.96], [3.02, 16.52, 20.96], [5.98, 16.52, 20.98], [4.5, 13.2, 20.96], [1.05, 15.28, 20.94], [3.42, 14.4, 20.96], [1.05, 17.75, 20.93], [3.42, 18.62, 20.96], [5.57, 13.16, 22.19], [4.9, 16.51, 22.17], [1.97, 13.15, 23.03], [2.48, 16.53, 22.9], [4.4, 16.52, 24.37], [0.02, 13.23, 24.23], [2.96, 13.14, 24.34], [1.44, 16.49, 24.16], [4.06, 18.66, 24.33], [0.41, 17.75, 24.15], [4.09, 14.32, 24.44], [0.36, 15.27, 24.18], [2.55, 16.35, 25.28], [1.74, 0.03, 25.46], [1.02, 16.98, 49.43], [3.94, 16.93, 49.21], [2.51, 19.06, 49.01], [5.43, 19.33, 48.73], [5.07, 6.51, 48.83], [2.55, 7.0, 48.56], [5.55, 17.32, 48.37], [5.62, 15.71, 47.25], [1.24, 1.07, 47.16], [1.0, 18.14, 46.94], [2.53, 16.03, 47.26], [1.18, 5.45, 47.07], [0.78, 8.21, 46.98], [5.52, 6.4, 47.04], [2.56, 3.16, 46.98], [5.5, 13.29, 46.85], [5.65, 0.08, 46.81], [4.25, 18.23, 46.71], [4.3, 1.39, 46.55], [2.58, 10.2, 46.26], [4.02, 7.98, 46.7], [4.28, 5.11, 46.45], [5.17, 10.62, 46.31], [3.52, 13.95, 45.62], [5.51, 8.93, 45.47], [2.6, 19.41, 45.14], [5.96, 19.62, 44.93], [5.75, 6.88, 44.92], [0.83, 13.76, 44.85], [2.52, 6.59, 44.7], [5.53, 16.8, 44.74], [1.04, 9.41, 44.45], [2.27, 16.3, 44.52], [2.14, 3.57, 44.42], [5.46, 3.91, 44.37], [2.48, 14.3, 44.05], [4.14, 9.04, 44.15], [2.87, 12.69, 43.09], [3.73, 18.16, 43.0], [3.94, 15.28, 42.81], [5.5, 12.95, 42.79], [4.13, 2.46, 42.6], [3.67, 5.23, 42.62], [2.5, 3.42, 42.55], [5.5, 0.22, 42.51], [2.5, 10.13, 42.51], [2.5, 16.83, 42.46], [1.33, 15.03, 42.39], [0.87, 17.79, 42.41], [5.49, 7.3, 42.22], [1.06, 4.98, 42.21], [1.27, 2.1, 42.0], [2.13, 7.56, 41.92], [0.7, 11.31, 41.06], [2.51, 5.96, 40.98], [5.5, 16.24, 40.73], [2.9, 16.7, 40.61], [2.78, 3.88, 40.48], [3.86, 10.97, 40.45], [5.51, 3.74, 40.29], [2.49, 13.63, 40.28], [4.14, 6.41, 40.13], [5.22, 13.5, 40.1], [5.1, 0.67, 39.97], [2.49, 1.13, 39.84], [5.49, 11.41, 39.6], [1.3, 6.05, 39.52], [5.87, 9.81, 38.66], [0.74, 15.28, 38.57], [0.95, 12.4, 38.38], [2.51, 10.07, 38.36], [1.13, 19.39, 38.17], [0.68, 2.34, 38.19], [5.5, 0.54, 38.12], [2.5, 17.15, 38.08], [5.5, 7.25, 38.08], [5.5, 13.95, 38.03], [4.32, 12.15, 37.96], [3.87, 14.91, 37.98], [2.5, 4.42, 37.79], [4.05, 2.1, 37.78], [4.26, 19.03, 37.57], [5.12, 4.68, 37.49], [3.69, 8.43, 36.63], [5.5, 3.08, 36.55], [2.51, 13.36, 36.3], [5.89, 13.82, 36.18], [5.77, 1.0, 36.05], [0.86, 8.09, 36.02], [2.51, 0.85, 35.86], [5.48, 10.75, 35.85], [1.14, 3.53, 35.7], [2.23, 10.62, 35.67], [2.1, 17.6, 35.54], [5.49, 18.07, 35.41], [2.49, 8.53, 35.17], [4.3, 3.17, 35.09], [2.87, 6.93, 34.23], [3.73, 12.4, 34.14], [3.94, 9.52, 33.95], [5.5, 7.19, 33.93], [4.13, 16.51, 33.74], [3.67, 19.28, 33.76], [2.5, 17.47, 33.69], [5.5, 14.27, 33.65], [2.5, 4.36, 33.65], [2.5, 11.07, 33.6], [1.33, 9.27, 33.53], [0.87, 12.03, 33.55], [5.49, 1.54, 33.36], [1.06, 19.03, 33.35], [1.27, 16.15, 33.14], [2.13, 1.8, 33.06], [0.33, 5.21, 32.32], [2.51, 0.19, 32.14], [5.52, 10.53, 31.73], [2.86, 10.92, 31.73], [2.76, 17.97, 31.66], [3.6, 5.01, 31.34], [5.5, 17.59, 31.5], [2.49, 7.88, 31.43], [4.14, 0.65, 31.23], [5.19, 7.52, 31.28], [4.98, 14.87, 31.31], [2.44, 14.86, 31.2], [5.34, 5.47, 30.75], [1.35, 0.39, 30.63], [5.79, 3.88, 29.77], [0.87, 9.2, 29.62], [0.84, 6.44, 29.54], [2.37, 4.48, 29.21], [0.7, 13.02, 30.01], [0.74, 16.06, 29.61], [5.4, 14.31, 29.53], [2.4, 11.29, 29.17], [5.53, 1.29, 29.3], [5.42, 8.01, 29.12], [4.13, 6.41, 29.1], [3.98, 9.22, 29.34], [2.67, 18.38, 29.06], [4.1, 16.16, 29.11], [3.81, 13.34, 29.25], [5.29, 18.59, 28.65], [5.71, 16.84, 27.97], [2.4, 7.95, 27.58], [5.67, 7.98, 27.26], [5.83, 14.71, 27.65], [2.56, 14.92, 27.39], [1.4, 17.25, 27.34], [4.83, 16.75, 26.25]], "largest_force_eV_per_A": 0.05}, "notes_on_the_results": {"warnings": ["Ba₄Ta₂O₉'s bare levels, and so the dipole, are those of its partly filled plane, and may be far from a real surface's. So may the line-up, where the crystals hardly bond."]}, "run_times": ["structure search with the learned potential PET-MAD and D3 (366 atoms): 1,100 s on 16 vCPUs (Intel Xeon).", "r²SCAN+rVV10 potentials and edges of a bulk crystal in our DFT code, 2 runs (12 to 30 atoms): 5 to 9 s each on 16 vCPUs (AMD EPYC).", "HSE06 band edges of a bulk crystal in our DFT code (12 atoms): 9 s on 16 vCPUs (AMD EPYC).", "HSE06 band edges of a bulk crystal in our DFT code (30 atoms): 21 s on 60 vCPUs (AMD EPYC).", "r²SCAN+rVV10 relaxation of a slab in our DFT code (366 atoms): 2,450 s on 60 vCPUs (Intel Xeon).", "r²SCAN+rVV10 single point of a slab in our DFT code (366 atoms): 631 s on 60 vCPUs (Intel Xeon).", "r²SCAN+rVV10 relaxation of a slab in our DFT code, 2 runs (150 to 216 atoms): 346 to 516 s each on 16 vCPUs (Intel Xeon).", "r²SCAN+rVV10 single point of a slab in our DFT code, 2 runs (150 to 216 atoms): 282 to 289 s each on 16 vCPUs (Intel Xeon)."]}